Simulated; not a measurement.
{"series": "Adsorption of SiClx on hydroxylated α-Al₂O₃(0001), with 15.3 bridging OH per nm²", "what_changes": "the number of Cl", "about": "These values are gathered from the members' own records, and the series may have further members that aren't given here. A pair of members is compared in the methods that have both. The methods disagree on it if two put it in opposite orders, each by more than any stated margin, and it's otherwise too close to tell if one is within that margin. Signs are counted likewise. A percentage is null where the mean size is within the margin. Agreement between methods doesn't show that they're right.", "quantities": [{"quantity": "adsorption energy, in eV", "methods_and_checks": ["Plane-wave PAW DFT, with one adsorbate in a periodic slab's cell. A learned potential proposed the poses, r²SCAN+rVV10 relaxed the best, and the other functionals took its lowest structure, which they relaxed again on metals and left as it was elsewhere, so another form may be lower in them. Each value is for the lowest structure found in which the adsorbate stays whole, counted from the clean slab and the free adsorbate, and is negative for binding. A member that reacted in every start, or in effect in its lowest structure, is missing. Reactions weren't searched for and no barrier was calculated, so a member with no remark on a lower product may be only metastable too. Members can also differ in their cell, as each one's coverage shows, and unlike surfaces in their slab's thickness and in how fully they're ended."], "members": [{"member": "SiCl2", "note": "0.7 per nm²; Si bonded to the surface's O at 1.80 Å, hydrogen-bonded; its class is unchecked against measurements", "r²SCAN+rVV10": -1.66, "rev-vdW-DF2": -1.48, "RPBE-D3": -1.45, "HSE06-D3": -1.84, "ωB97M-V": -1.57}, {"member": "SiCl3", "note": "0.7 per nm²; Si bonded to the surface's O at 1.75 Å, hydrogen-bonded, with 1 Al–O bond of the slab opened; its class is unchecked against measurements", "r²SCAN+rVV10": -0.99, "rev-vdW-DF2": -0.97, "RPBE-D3": -0.9, "HSE06-D3": -1.16, "ωB97M-V": -1.02}, {"member": "SiCl4", "note": "0.7 per nm²; hydrogen-bonded; its class is unchecked against measurements", "r²SCAN+rVV10": -0.45, "rev-vdW-DF2": -0.4, "RPBE-D3": -0.48, "HSE06-D3": -0.58, "ωB97M-V": -0.49}], "agreement": {"margin": 0.05, "all methods": {"on_each_member's_sign": {"agree": 3, "disagree": 0}, "on_each_pair's_order": {"agree": 3, "disagree": 0}}, "rev-vdW-DF2 against r²SCAN+rVV10": {"on_each_member's_sign": {"agree": 3, "disagree": 0}, "on_each_pair's_order": {"agree": 3, "disagree": 0}, "mean_difference": 0.0833, "mean_absolute_difference_as_percent_of_the_mean_size": 8.1, "mean_absolute_difference_in_changes_between_members_as_percent_of_their_mean_size": 13.2}, "RPBE-D3 against r²SCAN+rVV10": {"on_each_member's_sign": {"agree": 3, "disagree": 0}, "on_each_pair's_order": {"agree": 3, "disagree": 0}, "mean_difference": 0.09, "mean_absolute_difference_as_percent_of_the_mean_size": 10.6, "mean_absolute_difference_in_changes_between_members_as_percent_of_their_mean_size": 19.8}, "HSE06-D3 against r²SCAN+rVV10": {"on_each_member's_sign": {"agree": 3, "disagree": 0}, "on_each_pair's_order": {"agree": 3, "disagree": 0}, "mean_difference": -0.16, "mean_absolute_difference_as_percent_of_the_mean_size": 15.5, "mean_absolute_difference_in_changes_between_members_as_percent_of_their_mean_size": 4.1}, "ωB97M-V against r²SCAN+rVV10": {"on_each_member's_sign": {"agree": 3, "disagree": 0}, "on_each_pair's_order": {"agree": 3, "disagree": 0}, "mean_difference": 0.00667, "mean_absolute_difference_as_percent_of_the_mean_size": 5.2, "mean_absolute_difference_in_changes_between_members_as_percent_of_their_mean_size": 10.7}}}]}